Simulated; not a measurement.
{"series": "Thermal ALD from Ru(tmm)(CO)3 and NH3", "what_changes": "the film or its face", "about": "These values are gathered from the members' own records, and the series may have further members that aren't given here. A pair of members is compared in the methods that have both. The methods disagree on it if two put it in opposite orders, each by more than any stated margin, and it's otherwise too close to tell if one is within that margin. Signs are counted likewise. A percentage is null where the mean size is within the margin. Agreement between methods doesn't show that they're right.", "quantities": [{"quantity": "the lowest temperature at which the film grows, limited or not, in K", "methods_and_checks": ["Our own mean-field simulations of thermal ALD on one face of the film, every 25 °C from 50 to 650 °C, with rate constants from plane-wave DFT: rev-vdW-DF2's structures and vibrations, and each functional's single points. Doses are 10 Pa of the precursor for 2 s and 100 Pa of each co-reactant for 10 s. optB88-vdW is close kin to rev-vdW-DF2, and RPBE has no dispersion, which can give a molecule a false barrier to landing. The model has only the film's own surface and buries free carbon only where a quantity says so, so it can miss the decomposition that ends a real window. It assumes that by-products never return, so that an uphill cycle can run, that a dose of Si or B limits itself, and that just one layer of a compound film can react in a cycle, and mixes freely. It also assumes that H and a co-reactant's own species don't crowd the precursor's, though in DFT's layers they do. Many windows rest on that, so a note gives rev-vdW-DF2's value with shared crowding where it differs. Each cycle has its own list of steps, whose choice can change a carbon-bearing precursor's growth hundreds of times, and decide whether there is any. A full layer can jam, since a step's products need their whole size in it, which can give a false lack of growth. Growth can be very sensitive to those sizes: making one residue 7% smaller cut one cycle's a hundredfold, and giving fragments that differ only in H their own sizes, in place of one, moved some onsets by over 200 K, in several functionals alike. Growth counts as the film's where it's near its composition, the precursor doesn't go on depositing with its residues, and no one foreign solid stays favoured, with over one atom a nm² of its foreign elements on the face, through all the doses (in unlimited growth, the precursor's) of the last cycle, or of most of the last ones where they swing. One usually is after some dose, so a real film may be impure. Growth doesn't count as self-limited where a longer dose of the precursor, or of a co-reactant with Al or Zn, was found to raise the deposit steeply, to several layers. All four functionals put every checked deposition from a halide, a carbonyl or RuO4 too far uphill, by about half of its enthalpy's mean size, so a lack of growth, or etching, may be false even where they agree. This model missed our pass mark against published processes (70% of each outcome right, and temperatures within 50 K, better than guessing their median and 75% in order). So did an earlier version, whose cases guided its changes. It ran at its own doses, on flat faces, and is fitted to no case, but wasn't built blind to any. Growth counted, self-limited or not, at any temperature that the paper tried, unless one foreign solid stayed favoured. The figures are rev-vdW-DF2's. Its new cases are too few for a pass. Of 6 processes that grew the metal, it grew it in 3, but all of those are just old cases with one more dose. In 6 that grew an oxide or a nitride, it grew no metal, but nothing else either. For 7 precursors, its temperatures of decomposition were a mean 219 K from the published ones (42% of the absolute temperature; +162 K with its sign), or 120 K (23%; +40 K) if their carbon can become graphite, against 85 K for guessing their median. Many of the published ones are only upper bounds, and one is disputed. On the old cases, which are no test of the changes, it grew the metal in 19 of the 24 that did (RPBE in 4, and rev-vdW-DF2 in 2 if every adsorbate crowds every other), and wrongly in 3 of the 11 that didn't. It was off by 78 K (16%; +58 K) in 18 lowest reported temperatures of growth, against 47 K for guessing, and by 267 K (50%; +255 K) in 8 of decomposition, or 126 K (24%; +37 K) with graphite, against 86 K. Temperatures outside 50 to 650 °C count as those ends, and without graphite 9 of the 15 precursors didn't decompose below 650 °C. Most of the processes that grew the metal burn the ligands of Ru, Rh or Ir, and none confirms the model's growth from a chloride, or of a silicide or an aluminide. The model also missed our pass mark on published processes for Co, Cu, Ni, Pt, W and four nitrides, with no silicide or aluminide among them. They were listed beforehand, but the model was then changed after runs on closely related cycles, and a few weren't calculated. In rev-vdW-DF2 it grew the metal in 13 of 15 that did (7 if every adsorbate crowds every other, and 4 in RPBE), though two of those were only a Cu precursor's own decomposition. The count stayed at 13 until more of nitrogen's steps were added, which made it 14, but that came after these results had been seen, so the gain is no test. It grew the metal in just 2 of 12 more that had been set aside as poorer tests. It grew a conducting nitride in 2 of 10 that did, and only from 450 °C. Of 28 that gave an oxide, another nitride or nothing, it wrongly grew the conductor in 11 (4 with that crowding), and nothing in 14. With O₂ or O₃ as the only co-reactant, all 12 processes of Co, Cu, Ni and W really gave oxides, but it gave the metal in 7. It was off by a mean 122 K (23% of the absolute temperature; +89 K with its sign) in 11 lowest reported temperatures of growth, most of all on the nitrides, against 79 K for guessing their median. In 11 temperatures of decomposition, many only bounds and none on Cu or Ni, it was off by 264 K (51%; +264 K), or 135 K (26%; +84 K) with graphite, against 66 K. Those figures count as 650 °C the 2 that didn't grow below that, and the 7 that didn't decompose (1 with graphite)."], "members": [{"member": "Ru(0001)", "note": "None up to 923 K in rev-vdW-DF2, r²SCAN+rVV10 and optB88-vdW. The cycles already deposit from 598 K in rev-vdW-DF2 (solid C), 573 K in optB88-vdW (solid C) and 798 K in RPBE (solid C), and only the favouring of that solid keeps this from counting. How much of it would form wasn't calculated. The precursor's carbon has no sink in the model's main runs, so any that stays shuts the face, and limits the growth by assumption. A lack of deposition by the precursor alone, or a window's upper end, is therefore no sign that it's stable. In the other limit, if its carbon can also become graphite with no barrier, which may be too easy, the precursor alone first goes on depositing at 300 °C in rev-vdW-DF2. Only bare C atoms and chains become graphite, so any other fragments can jam the face, and delay that by over 100 K.", "RPBE": 898.0}, {"member": "Ru(10-11)", "note": "With shared crowding, none. The cycles already deposit from 623 K in rev-vdW-DF2 (solid C), 623 K in r²SCAN+rVV10 (solid C) and 648 K in optB88-vdW (solid C), and only the favouring of that solid keeps this from counting. How much of it would form wasn't calculated. At 400 °C rev-vdW-DF2 favours solid C after Ru(tmm)(CO)3, by 0.90 eV an atom. The model keeps such atoms on top, for another dose to remove, so a real film may be less pure, or that solid. The precursor's carbon has no sink in the model's main runs, so any that stays shuts the face, and limits the growth by assumption. A lack of deposition by the precursor alone, or a window's upper end, is therefore no sign that it's stable. In the other limit, if its carbon can also become graphite with no barrier, which may be too easy, the precursor alone first goes on depositing at 275 °C in rev-vdW-DF2. Only bare C atoms and chains become graphite, so any other fragments can jam the face, and delay that by over 100 K.", "rev-vdW-DF2": 648.0, "r²SCAN+rVV10": 673.0, "optB88-vdW": 673.0, "RPBE": 698.0}, {"member": "Ru(10-15)", "note": "With shared crowding, none. The cycles already deposit from 748 K in rev-vdW-DF2 (solid C), 798 K in r²SCAN+rVV10 (solid C) and 723 K in optB88-vdW (solid C), and only the favouring of that solid keeps this from counting. How much of it would form wasn't calculated. In the model all sites are alike, and each fragment and top has the best place that was found, so on this face every site can act as the step's edge, and the terraces have no paths of their own. As the precursor lands, a ligand already lets go of much of its hold on the metal, so its binding includes that, and its first barriers aren't those of the whole molecule. Whether a search finds such a form is partly chance, and can make similar precursors' binding differ by over 2 eV. The precursor's carbon has no sink in the model's main runs, so any that stays shuts the face, and limits the growth by assumption. A lack of deposition by the precursor alone, or a window's upper end, is therefore no sign that it's stable. In the other limit, if its carbon can also become graphite with no barrier, which may be too easy, the precursor alone first goes on depositing at 125 °C in rev-vdW-DF2. Only bare C atoms and chains become graphite, so any other fragments can jam the face, and delay that by over 100 K.", "rev-vdW-DF2": 773.0, "r²SCAN+rVV10": 823.0, "optB88-vdW": 748.0, "RPBE": 698.0}], "agreement": {"margin": 25.0, "all methods but RPBE": {"on_each_member's_sign": {"agree": 2, "disagree": 0}, "on_each_pair's_order": {"agree": 1, "disagree": 0}}, "all methods": {"on_each_member's_sign": {"agree": 2, "disagree": 0}, "on_each_pair's_order": {"agree": 0, "disagree": 0, "too_close_to_tell": 1}}, "r²SCAN+rVV10 against rev-vdW-DF2": {"on_each_member's_sign": {"agree": 2, "disagree": 0}, "on_each_pair's_order": {"agree": 1, "disagree": 0}, "mean_difference": 37.5, "mean_absolute_difference_as_percent_of_the_mean_size": 5.3, "mean_absolute_difference_in_changes_between_members_as_percent_of_their_mean_size": 20.0}, "optB88-vdW against rev-vdW-DF2": {"on_each_member's_sign": {"agree": 2, "disagree": 0}, "on_each_pair's_order": {"agree": 1, "disagree": 0}, "mean_difference": 0.0, "mean_absolute_difference_as_percent_of_the_mean_size": 3.5, "mean_absolute_difference_in_changes_between_members_as_percent_of_their_mean_size": 40.0}, "RPBE against rev-vdW-DF2": {"on_each_member's_sign": {"agree": 2, "disagree": 0}, "on_each_pair's_order": {"agree": 0, "disagree": 0, "too_close_to_tell": 1}, "mean_difference": -12.5, "mean_absolute_difference_as_percent_of_the_mean_size": 8.8, "mean_absolute_difference_in_changes_between_members_as_percent_of_their_mean_size": 100.0}}}, {"quantity": "the lowest temperature at which one dose of the precursor by itself leaves a C atom a nm² in broken ligands, in K", "methods_and_checks": ["Our own mean-field simulations of thermal ALD on one face of the film, every 25 °C from 50 to 650 °C, with rate constants from plane-wave DFT: rev-vdW-DF2's structures and vibrations, and each functional's single points. Doses are 10 Pa of the precursor for 2 s and 100 Pa of each co-reactant for 10 s. optB88-vdW is close kin to rev-vdW-DF2, and RPBE has no dispersion, which can give a molecule a false barrier to landing. The model has only the film's own surface and buries free carbon only where a quantity says so, so it can miss the decomposition that ends a real window. It assumes that by-products never return, so that an uphill cycle can run, that a dose of Si or B limits itself, and that just one layer of a compound film can react in a cycle, and mixes freely. It also assumes that H and a co-reactant's own species don't crowd the precursor's, though in DFT's layers they do. Many windows rest on that, so a note gives rev-vdW-DF2's value with shared crowding where it differs. Each cycle has its own list of steps, whose choice can change a carbon-bearing precursor's growth hundreds of times, and decide whether there is any. A full layer can jam, since a step's products need their whole size in it, which can give a false lack of growth. Growth can be very sensitive to those sizes: making one residue 7% smaller cut one cycle's a hundredfold, and giving fragments that differ only in H their own sizes, in place of one, moved some onsets by over 200 K, in several functionals alike. Growth counts as the film's where it's near its composition, the precursor doesn't go on depositing with its residues, and no one foreign solid stays favoured, with over one atom a nm² of its foreign elements on the face, through all the doses (in unlimited growth, the precursor's) of the last cycle, or of most of the last ones where they swing. One usually is after some dose, so a real film may be impure. Growth doesn't count as self-limited where a longer dose of the precursor, or of a co-reactant with Al or Zn, was found to raise the deposit steeply, to several layers. All four functionals put every checked deposition from a halide, a carbonyl or RuO4 too far uphill, by about half of its enthalpy's mean size, so a lack of growth, or etching, may be false even where they agree. This model missed our pass mark against published processes (70% of each outcome right, and temperatures within 50 K, better than guessing their median and 75% in order). So did an earlier version, whose cases guided its changes. It ran at its own doses, on flat faces, and is fitted to no case, but wasn't built blind to any. Growth counted, self-limited or not, at any temperature that the paper tried, unless one foreign solid stayed favoured. The figures are rev-vdW-DF2's. Its new cases are too few for a pass. Of 6 processes that grew the metal, it grew it in 3, but all of those are just old cases with one more dose. In 6 that grew an oxide or a nitride, it grew no metal, but nothing else either. For 7 precursors, its temperatures of decomposition were a mean 219 K from the published ones (42% of the absolute temperature; +162 K with its sign), or 120 K (23%; +40 K) if their carbon can become graphite, against 85 K for guessing their median. Many of the published ones are only upper bounds, and one is disputed. On the old cases, which are no test of the changes, it grew the metal in 19 of the 24 that did (RPBE in 4, and rev-vdW-DF2 in 2 if every adsorbate crowds every other), and wrongly in 3 of the 11 that didn't. It was off by 78 K (16%; +58 K) in 18 lowest reported temperatures of growth, against 47 K for guessing, and by 267 K (50%; +255 K) in 8 of decomposition, or 126 K (24%; +37 K) with graphite, against 86 K. Temperatures outside 50 to 650 °C count as those ends, and without graphite 9 of the 15 precursors didn't decompose below 650 °C. Most of the processes that grew the metal burn the ligands of Ru, Rh or Ir, and none confirms the model's growth from a chloride, or of a silicide or an aluminide. The model also missed our pass mark on published processes for Co, Cu, Ni, Pt, W and four nitrides, with no silicide or aluminide among them. They were listed beforehand, but the model was then changed after runs on closely related cycles, and a few weren't calculated. In rev-vdW-DF2 it grew the metal in 13 of 15 that did (7 if every adsorbate crowds every other, and 4 in RPBE), though two of those were only a Cu precursor's own decomposition. The count stayed at 13 until more of nitrogen's steps were added, which made it 14, but that came after these results had been seen, so the gain is no test. It grew the metal in just 2 of 12 more that had been set aside as poorer tests. It grew a conducting nitride in 2 of 10 that did, and only from 450 °C. Of 28 that gave an oxide, another nitride or nothing, it wrongly grew the conductor in 11 (4 with that crowding), and nothing in 14. With O₂ or O₃ as the only co-reactant, all 12 processes of Co, Cu, Ni and W really gave oxides, but it gave the metal in 7. It was off by a mean 122 K (23% of the absolute temperature; +89 K with its sign) in 11 lowest reported temperatures of growth, most of all on the nitrides, against 79 K for guessing their median. In 11 temperatures of decomposition, many only bounds and none on Cu or Ni, it was off by 264 K (51%; +264 K), or 135 K (26%; +84 K) with graphite, against 66 K. Those figures count as 650 °C the 2 that didn't grow below that, and the 7 that didn't decompose (1 with graphite)."], "members": [{"member": "Ru(0001)", "note": "Perhaps lower in rev-vdW-DF2, r²SCAN+rVV10, optB88-vdW and RPBE. The precursor's carbon has no sink in the model's main runs, so any that stays shuts the face, and limits the growth by assumption. A lack of deposition by the precursor alone, or a window's upper end, is therefore no sign that it's stable. In the other limit, if its carbon can also become graphite with no barrier, which may be too easy, the precursor alone first goes on depositing at 300 °C in rev-vdW-DF2. Only bare C atoms and chains become graphite, so any other fragments can jam the face, and delay that by over 100 K.", "rev-vdW-DF2": 323.0, "r²SCAN+rVV10": 323.0, "optB88-vdW": 323.0, "RPBE": 323.0}, {"member": "Ru(10-11)", "note": "Perhaps lower in rev-vdW-DF2, r²SCAN+rVV10, optB88-vdW and RPBE. The precursor's carbon has no sink in the model's main runs, so any that stays shuts the face, and limits the growth by assumption. A lack of deposition by the precursor alone, or a window's upper end, is therefore no sign that it's stable. In the other limit, if its carbon can also become graphite with no barrier, which may be too easy, the precursor alone first goes on depositing at 275 °C in rev-vdW-DF2. Only bare C atoms and chains become graphite, so any other fragments can jam the face, and delay that by over 100 K.", "rev-vdW-DF2": 323.0, "r²SCAN+rVV10": 323.0, "optB88-vdW": 323.0, "RPBE": 323.0}, {"member": "Ru(10-15)", "note": "Perhaps lower in rev-vdW-DF2, r²SCAN+rVV10, optB88-vdW and RPBE. In the model all sites are alike, and each fragment and top has the best place that was found, so on this face every site can act as the step's edge, and the terraces have no paths of their own. As the precursor lands, a ligand already lets go of much of its hold on the metal, so its binding includes that, and its first barriers aren't those of the whole molecule. Whether a search finds such a form is partly chance, and can make similar precursors' binding differ by over 2 eV. The precursor's carbon has no sink in the model's main runs, so any that stays shuts the face, and limits the growth by assumption. A lack of deposition by the precursor alone, or a window's upper end, is therefore no sign that it's stable. In the other limit, if its carbon can also become graphite with no barrier, which may be too easy, the precursor alone first goes on depositing at 125 °C in rev-vdW-DF2. Only bare C atoms and chains become graphite, so any other fragments can jam the face, and delay that by over 100 K.", "rev-vdW-DF2": 323.0, "r²SCAN+rVV10": 323.0, "optB88-vdW": 323.0, "RPBE": 323.0}], "agreement": {"margin": 25.0, "all methods but RPBE": {"on_each_member's_sign": {"agree": 3, "disagree": 0}, "on_each_pair's_order": {"agree": 0, "disagree": 0, "too_close_to_tell": 3}}, "all methods": {"on_each_member's_sign": {"agree": 3, "disagree": 0}, "on_each_pair's_order": {"agree": 0, "disagree": 0, "too_close_to_tell": 3}}, "r²SCAN+rVV10 against rev-vdW-DF2": {"on_each_member's_sign": {"agree": 3, "disagree": 0}, "on_each_pair's_order": {"agree": 0, "disagree": 0, "too_close_to_tell": 3}, "mean_difference": 0.0, "mean_absolute_difference_as_percent_of_the_mean_size": 0.0, "mean_absolute_difference_in_changes_between_members_as_percent_of_their_mean_size": null}, "optB88-vdW against rev-vdW-DF2": {"on_each_member's_sign": {"agree": 3, "disagree": 0}, "on_each_pair's_order": {"agree": 0, "disagree": 0, "too_close_to_tell": 3}, "mean_difference": 0.0, "mean_absolute_difference_as_percent_of_the_mean_size": 0.0, "mean_absolute_difference_in_changes_between_members_as_percent_of_their_mean_size": null}, "RPBE against rev-vdW-DF2": {"on_each_member's_sign": {"agree": 3, "disagree": 0}, "on_each_pair's_order": {"agree": 0, "disagree": 0, "too_close_to_tell": 3}, "mean_difference": 0.0, "mean_absolute_difference_as_percent_of_the_mean_size": 0.0, "mean_absolute_difference_in_changes_between_members_as_percent_of_their_mean_size": null}}}, {"quantity": "the lowest temperature at which the precursor by itself goes on depositing if its carbon can also become graphite with no barrier, in K", "methods_and_checks": ["Our own mean-field simulations of thermal ALD on one face of the film, every 25 °C from 50 to 650 °C, with rate constants from plane-wave DFT: rev-vdW-DF2's structures and vibrations, and each functional's single points. Doses are 10 Pa of the precursor for 2 s and 100 Pa of each co-reactant for 10 s. optB88-vdW is close kin to rev-vdW-DF2, and RPBE has no dispersion, which can give a molecule a false barrier to landing. The model has only the film's own surface and buries free carbon only where a quantity says so, so it can miss the decomposition that ends a real window. It assumes that by-products never return, so that an uphill cycle can run, that a dose of Si or B limits itself, and that just one layer of a compound film can react in a cycle, and mixes freely. It also assumes that H and a co-reactant's own species don't crowd the precursor's, though in DFT's layers they do. Many windows rest on that, so a note gives rev-vdW-DF2's value with shared crowding where it differs. Each cycle has its own list of steps, whose choice can change a carbon-bearing precursor's growth hundreds of times, and decide whether there is any. A full layer can jam, since a step's products need their whole size in it, which can give a false lack of growth. Growth can be very sensitive to those sizes: making one residue 7% smaller cut one cycle's a hundredfold, and giving fragments that differ only in H their own sizes, in place of one, moved some onsets by over 200 K, in several functionals alike. Growth counts as the film's where it's near its composition, the precursor doesn't go on depositing with its residues, and no one foreign solid stays favoured, with over one atom a nm² of its foreign elements on the face, through all the doses (in unlimited growth, the precursor's) of the last cycle, or of most of the last ones where they swing. One usually is after some dose, so a real film may be impure. Growth doesn't count as self-limited where a longer dose of the precursor, or of a co-reactant with Al or Zn, was found to raise the deposit steeply, to several layers. All four functionals put every checked deposition from a halide, a carbonyl or RuO4 too far uphill, by about half of its enthalpy's mean size, so a lack of growth, or etching, may be false even where they agree. This model missed our pass mark against published processes (70% of each outcome right, and temperatures within 50 K, better than guessing their median and 75% in order). So did an earlier version, whose cases guided its changes. It ran at its own doses, on flat faces, and is fitted to no case, but wasn't built blind to any. Growth counted, self-limited or not, at any temperature that the paper tried, unless one foreign solid stayed favoured. The figures are rev-vdW-DF2's. Its new cases are too few for a pass. Of 6 processes that grew the metal, it grew it in 3, but all of those are just old cases with one more dose. In 6 that grew an oxide or a nitride, it grew no metal, but nothing else either. For 7 precursors, its temperatures of decomposition were a mean 219 K from the published ones (42% of the absolute temperature; +162 K with its sign), or 120 K (23%; +40 K) if their carbon can become graphite, against 85 K for guessing their median. Many of the published ones are only upper bounds, and one is disputed. On the old cases, which are no test of the changes, it grew the metal in 19 of the 24 that did (RPBE in 4, and rev-vdW-DF2 in 2 if every adsorbate crowds every other), and wrongly in 3 of the 11 that didn't. It was off by 78 K (16%; +58 K) in 18 lowest reported temperatures of growth, against 47 K for guessing, and by 267 K (50%; +255 K) in 8 of decomposition, or 126 K (24%; +37 K) with graphite, against 86 K. Temperatures outside 50 to 650 °C count as those ends, and without graphite 9 of the 15 precursors didn't decompose below 650 °C. Most of the processes that grew the metal burn the ligands of Ru, Rh or Ir, and none confirms the model's growth from a chloride, or of a silicide or an aluminide. The model also missed our pass mark on published processes for Co, Cu, Ni, Pt, W and four nitrides, with no silicide or aluminide among them. They were listed beforehand, but the model was then changed after runs on closely related cycles, and a few weren't calculated. In rev-vdW-DF2 it grew the metal in 13 of 15 that did (7 if every adsorbate crowds every other, and 4 in RPBE), though two of those were only a Cu precursor's own decomposition. The count stayed at 13 until more of nitrogen's steps were added, which made it 14, but that came after these results had been seen, so the gain is no test. It grew the metal in just 2 of 12 more that had been set aside as poorer tests. It grew a conducting nitride in 2 of 10 that did, and only from 450 °C. Of 28 that gave an oxide, another nitride or nothing, it wrongly grew the conductor in 11 (4 with that crowding), and nothing in 14. With O₂ or O₃ as the only co-reactant, all 12 processes of Co, Cu, Ni and W really gave oxides, but it gave the metal in 7. It was off by a mean 122 K (23% of the absolute temperature; +89 K with its sign) in 11 lowest reported temperatures of growth, most of all on the nitrides, against 79 K for guessing their median. In 11 temperatures of decomposition, many only bounds and none on Cu or Ni, it was off by 264 K (51%; +264 K), or 135 K (26%; +84 K) with graphite, against 66 K. Those figures count as 650 °C the 2 that didn't grow below that, and the 7 that didn't decompose (1 with graphite)."], "members": [{"member": "Ru(0001)", "note": "The precursor's carbon has no sink in the model's main runs, so any that stays shuts the face, and limits the growth by assumption. A lack of deposition by the precursor alone, or a window's upper end, is therefore no sign that it's stable. In the other limit, if its carbon can also become graphite with no barrier, which may be too easy, the precursor alone first goes on depositing at 300 °C in rev-vdW-DF2. Only bare C atoms and chains become graphite, so any other fragments can jam the face, and delay that by over 100 K.", "rev-vdW-DF2": 573.0, "r²SCAN+rVV10": 598.0, "optB88-vdW": 573.0, "RPBE": 473.0}, {"member": "Ru(10-11)", "note": "With shared crowding, 523 K. The precursor's carbon has no sink in the model's main runs, so any that stays shuts the face, and limits the growth by assumption. A lack of deposition by the precursor alone, or a window's upper end, is therefore no sign that it's stable. In the other limit, if its carbon can also become graphite with no barrier, which may be too easy, the precursor alone first goes on depositing at 275 °C in rev-vdW-DF2. Only bare C atoms and chains become graphite, so any other fragments can jam the face, and delay that by over 100 K.", "rev-vdW-DF2": 548.0, "r²SCAN+rVV10": 548.0, "optB88-vdW": 573.0, "RPBE": 473.0}, {"member": "Ru(10-15)", "note": "With shared crowding, 473 K. In the model all sites are alike, and each fragment and top has the best place that was found, so on this face every site can act as the step's edge, and the terraces have no paths of their own. As the precursor lands, a ligand already lets go of much of its hold on the metal, so its binding includes that, and its first barriers aren't those of the whole molecule. Whether a search finds such a form is partly chance, and can make similar precursors' binding differ by over 2 eV. The precursor's carbon has no sink in the model's main runs, so any that stays shuts the face, and limits the growth by assumption. A lack of deposition by the precursor alone, or a window's upper end, is therefore no sign that it's stable. In the other limit, if its carbon can also become graphite with no barrier, which may be too easy, the precursor alone first goes on depositing at 125 °C in rev-vdW-DF2. Only bare C atoms and chains become graphite, so any other fragments can jam the face, and delay that by over 100 K.", "rev-vdW-DF2": 398.0, "r²SCAN+rVV10": 423.0, "optB88-vdW": 398.0, "RPBE": 398.0}], "agreement": {"margin": 25.0, "all methods but RPBE": {"on_each_member's_sign": {"agree": 3, "disagree": 0}, "on_each_pair's_order": {"agree": 2, "disagree": 0, "too_close_to_tell": 1}}, "all methods": {"on_each_member's_sign": {"agree": 3, "disagree": 0}, "on_each_pair's_order": {"agree": 2, "disagree": 0, "too_close_to_tell": 1}}, "r²SCAN+rVV10 against rev-vdW-DF2": {"on_each_member's_sign": {"agree": 3, "disagree": 0}, "on_each_pair's_order": {"agree": 2, "disagree": 0, "too_close_to_tell": 1}, "mean_difference": 16.7, "mean_absolute_difference_as_percent_of_the_mean_size": 3.3, "mean_absolute_difference_in_changes_between_members_as_percent_of_their_mean_size": 14.3}, "optB88-vdW against rev-vdW-DF2": {"on_each_member's_sign": {"agree": 3, "disagree": 0}, "on_each_pair's_order": {"agree": 2, "disagree": 0, "too_close_to_tell": 1}, "mean_difference": 8.33, "mean_absolute_difference_as_percent_of_the_mean_size": 1.6, "mean_absolute_difference_in_changes_between_members_as_percent_of_their_mean_size": 14.3}, "RPBE against rev-vdW-DF2": {"on_each_member's_sign": {"agree": 3, "disagree": 0}, "on_each_pair's_order": {"agree": 2, "disagree": 0, "too_close_to_tell": 1}, "mean_difference": -58.3, "mean_absolute_difference_as_percent_of_the_mean_size": 11.5, "mean_absolute_difference_in_changes_between_members_as_percent_of_their_mean_size": 57.1}}}, {"quantity": "the width of the film's window of self-limited growth up to 400 °C, in K (25 for each temperature in it)", "methods_and_checks": ["Our own mean-field simulations of thermal ALD on one face of the film, every 25 °C from 50 to 650 °C, with rate constants from plane-wave DFT: rev-vdW-DF2's structures and vibrations, and each functional's single points. Doses are 10 Pa of the precursor for 2 s and 100 Pa of each co-reactant for 10 s. optB88-vdW is close kin to rev-vdW-DF2, and RPBE has no dispersion, which can give a molecule a false barrier to landing. The model has only the film's own surface and buries free carbon only where a quantity says so, so it can miss the decomposition that ends a real window. It assumes that by-products never return, so that an uphill cycle can run, that a dose of Si or B limits itself, and that just one layer of a compound film can react in a cycle, and mixes freely. It also assumes that H and a co-reactant's own species don't crowd the precursor's, though in DFT's layers they do. Many windows rest on that, so a note gives rev-vdW-DF2's value with shared crowding where it differs. Each cycle has its own list of steps, whose choice can change a carbon-bearing precursor's growth hundreds of times, and decide whether there is any. A full layer can jam, since a step's products need their whole size in it, which can give a false lack of growth. Growth can be very sensitive to those sizes: making one residue 7% smaller cut one cycle's a hundredfold, and giving fragments that differ only in H their own sizes, in place of one, moved some onsets by over 200 K, in several functionals alike. Growth counts as the film's where it's near its composition, the precursor doesn't go on depositing with its residues, and no one foreign solid stays favoured, with over one atom a nm² of its foreign elements on the face, through all the doses (in unlimited growth, the precursor's) of the last cycle, or of most of the last ones where they swing. One usually is after some dose, so a real film may be impure. Growth doesn't count as self-limited where a longer dose of the precursor, or of a co-reactant with Al or Zn, was found to raise the deposit steeply, to several layers. All four functionals put every checked deposition from a halide, a carbonyl or RuO4 too far uphill, by about half of its enthalpy's mean size, so a lack of growth, or etching, may be false even where they agree. This model missed our pass mark against published processes (70% of each outcome right, and temperatures within 50 K, better than guessing their median and 75% in order). So did an earlier version, whose cases guided its changes. It ran at its own doses, on flat faces, and is fitted to no case, but wasn't built blind to any. Growth counted, self-limited or not, at any temperature that the paper tried, unless one foreign solid stayed favoured. The figures are rev-vdW-DF2's. Its new cases are too few for a pass. Of 6 processes that grew the metal, it grew it in 3, but all of those are just old cases with one more dose. In 6 that grew an oxide or a nitride, it grew no metal, but nothing else either. For 7 precursors, its temperatures of decomposition were a mean 219 K from the published ones (42% of the absolute temperature; +162 K with its sign), or 120 K (23%; +40 K) if their carbon can become graphite, against 85 K for guessing their median. Many of the published ones are only upper bounds, and one is disputed. On the old cases, which are no test of the changes, it grew the metal in 19 of the 24 that did (RPBE in 4, and rev-vdW-DF2 in 2 if every adsorbate crowds every other), and wrongly in 3 of the 11 that didn't. It was off by 78 K (16%; +58 K) in 18 lowest reported temperatures of growth, against 47 K for guessing, and by 267 K (50%; +255 K) in 8 of decomposition, or 126 K (24%; +37 K) with graphite, against 86 K. Temperatures outside 50 to 650 °C count as those ends, and without graphite 9 of the 15 precursors didn't decompose below 650 °C. Most of the processes that grew the metal burn the ligands of Ru, Rh or Ir, and none confirms the model's growth from a chloride, or of a silicide or an aluminide. The model also missed our pass mark on published processes for Co, Cu, Ni, Pt, W and four nitrides, with no silicide or aluminide among them. They were listed beforehand, but the model was then changed after runs on closely related cycles, and a few weren't calculated. In rev-vdW-DF2 it grew the metal in 13 of 15 that did (7 if every adsorbate crowds every other, and 4 in RPBE), though two of those were only a Cu precursor's own decomposition. The count stayed at 13 until more of nitrogen's steps were added, which made it 14, but that came after these results had been seen, so the gain is no test. It grew the metal in just 2 of 12 more that had been set aside as poorer tests. It grew a conducting nitride in 2 of 10 that did, and only from 450 °C. Of 28 that gave an oxide, another nitride or nothing, it wrongly grew the conductor in 11 (4 with that crowding), and nothing in 14. With O₂ or O₃ as the only co-reactant, all 12 processes of Co, Cu, Ni and W really gave oxides, but it gave the metal in 7. It was off by a mean 122 K (23% of the absolute temperature; +89 K with its sign) in 11 lowest reported temperatures of growth, most of all on the nitrides, against 79 K for guessing their median. In 11 temperatures of decomposition, many only bounds and none on Cu or Ni, it was off by 264 K (51%; +264 K), or 135 K (26%; +84 K) with graphite, against 66 K. Those figures count as 650 °C the 2 that didn't grow below that, and the 7 that didn't decompose (1 with graphite)."], "members": [{"member": "Ru(0001)", "note": "The precursor's carbon has no sink in the model's main runs, so any that stays shuts the face, and limits the growth by assumption. A lack of deposition by the precursor alone, or a window's upper end, is therefore no sign that it's stable. In the other limit, if its carbon can also become graphite with no barrier, which may be too easy, the precursor alone first goes on depositing at 300 °C in rev-vdW-DF2. Only bare C atoms and chains become graphite, so any other fragments can jam the face, and delay that by over 100 K.", "rev-vdW-DF2": 0.0, "r²SCAN+rVV10": 0.0, "optB88-vdW": 0.0, "RPBE": 0.0}, {"member": "Ru(10-11)", "note": "With shared crowding, 0 K. The precursor's own deposition leaves 0 K of rev-vdW-DF2's window if its carbon can also become graphite with no barrier. At 400 °C rev-vdW-DF2 favours solid C after Ru(tmm)(CO)3, by 0.90 eV an atom. The model keeps such atoms on top, for another dose to remove, so a real film may be less pure, or that solid. The precursor's carbon has no sink in the model's main runs, so any that stays shuts the face, and limits the growth by assumption. A lack of deposition by the precursor alone, or a window's upper end, is therefore no sign that it's stable. In the other limit, if its carbon can also become graphite with no barrier, which may be too easy, the precursor alone first goes on depositing at 275 °C in rev-vdW-DF2. Only bare C atoms and chains become graphite, so any other fragments can jam the face, and delay that by over 100 K.", "rev-vdW-DF2": 50.0, "r²SCAN+rVV10": 25.0, "optB88-vdW": 25.0, "RPBE": 0.0}, {"member": "Ru(10-15)", "note": "In the model all sites are alike, and each fragment and top has the best place that was found, so on this face every site can act as the step's edge, and the terraces have no paths of their own. As the precursor lands, a ligand already lets go of much of its hold on the metal, so its binding includes that, and its first barriers aren't those of the whole molecule. Whether a search finds such a form is partly chance, and can make similar precursors' binding differ by over 2 eV. The precursor's carbon has no sink in the model's main runs, so any that stays shuts the face, and limits the growth by assumption. A lack of deposition by the precursor alone, or a window's upper end, is therefore no sign that it's stable. In the other limit, if its carbon can also become graphite with no barrier, which may be too easy, the precursor alone first goes on depositing at 125 °C in rev-vdW-DF2. Only bare C atoms and chains become graphite, so any other fragments can jam the face, and delay that by over 100 K.", "rev-vdW-DF2": 0.0, "r²SCAN+rVV10": 0.0, "optB88-vdW": 0.0, "RPBE": 0.0}], "agreement": {"margin": 25.0, "all methods but RPBE": {"on_each_member's_sign": {"agree": 0, "disagree": 0, "too_close_to_tell": 3}, "on_each_pair's_order": {"agree": 0, "disagree": 0, "too_close_to_tell": 3}}, "all methods": {"on_each_member's_sign": {"agree": 0, "disagree": 0, "too_close_to_tell": 3}, "on_each_pair's_order": {"agree": 0, "disagree": 0, "too_close_to_tell": 3}}, "r²SCAN+rVV10 against rev-vdW-DF2": {"on_each_member's_sign": {"agree": 0, "disagree": 0, "too_close_to_tell": 3}, "on_each_pair's_order": {"agree": 0, "disagree": 0, "too_close_to_tell": 3}, "mean_difference": -8.33, "mean_absolute_difference_as_percent_of_the_mean_size": null, "mean_absolute_difference_in_changes_between_members_as_percent_of_their_mean_size": 50.0}, "optB88-vdW against rev-vdW-DF2": {"on_each_member's_sign": {"agree": 0, "disagree": 0, "too_close_to_tell": 3}, "on_each_pair's_order": {"agree": 0, "disagree": 0, "too_close_to_tell": 3}, "mean_difference": -8.33, "mean_absolute_difference_as_percent_of_the_mean_size": null, "mean_absolute_difference_in_changes_between_members_as_percent_of_their_mean_size": 50.0}, "RPBE against rev-vdW-DF2": {"on_each_member's_sign": {"agree": 0, "disagree": 0, "too_close_to_tell": 3}, "on_each_pair's_order": {"agree": 0, "disagree": 0, "too_close_to_tell": 3}, "mean_difference": -16.7, "mean_absolute_difference_as_percent_of_the_mean_size": null, "mean_absolute_difference_in_changes_between_members_as_percent_of_their_mean_size": 100.0}}}]}